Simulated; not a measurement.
{"series": "Single impacts of H at 5 eV on bare faces of the class: group IV, along the normal, aimed at a point 0.1 Å from the highest atom of the first element in the host's formula", "what_changes": "the material or face, and with it the cell", "about": "These values are gathered from the members' own records, and the series may have further members that aren't given here. A pair of members is compared in the methods that have both. The methods disagree on it if two put it in opposite orders, each by more than any stated margin, and it's otherwise too close to tell if one is within that margin. Signs are counted likewise. A percentage is null where the mean size is within the margin. Agreement between methods doesn't show that they're right.", "quantities": [{"quantity": "the share of its energy that the projectile takes away, in %", "methods_and_checks": ["Each value is from one trajectory of a neutral atom into a slab at rest, by Born–Oppenheimer dynamics in VASP in the functional that is named. It hasn't been checked against measurements. The periodic cells are small, which can change what leaves and the damage. Such cells were tested against much larger ones with Ar, on a learned potential. Where either cell lost an atom off its top, both lost as many in about 70%. The counts of broken bonds differed by 28% of their mean. Bonds are judged by distance."], "members": [{"member": "bare Si(100), with buckled dimers (p(2×2))", "note": "In r²SCAN: The H is reflected, and keeps 4.00 eV (79.9% of its energy). Nothing else leaves within 76 fs. No bond is left broken or new.", "r²SCAN": 79.9}, {"member": "bare Si₀.₅Ge₀.₅(100), with buckled dimers (p(2×2))", "note": "In r²SCAN: The H is reflected, and keeps 4.52 eV (90.4% of its energy). Nothing else leaves within 75 fs. No bond is left broken or new.", "r²SCAN": 90.4}]}, {"quantity": "the projectile's greatest depth beneath the host's highest atom, in Å", "methods_and_checks": ["Each value is from one trajectory of a neutral atom into a slab at rest, by Born–Oppenheimer dynamics in VASP in the functional that is named. It hasn't been checked against measurements."], "members": [{"member": "bare Si(100), with buckled dimers (p(2×2))", "r²SCAN": -0.9}, {"member": "bare Si₀.₅Ge₀.₅(100), with buckled dimers (p(2×2))", "r²SCAN": -0.02}]}, {"quantity": "the greatest kinetic energy of any of the slab's atoms, in eV", "methods_and_checks": ["Each value is from one trajectory of a neutral atom into a slab at rest, by Born–Oppenheimer dynamics in VASP in the functional that is named. It hasn't been checked against measurements."], "members": [{"member": "bare Si(100), with buckled dimers (p(2×2))", "r²SCAN": 1.05}, {"member": "bare Si₀.₅Ge₀.₅(100), with buckled dimers (p(2×2))", "r²SCAN": 0.59}]}, {"quantity": "the potential energy at the step with the greatest force on the projectile, in eV", "methods_and_checks": ["Single points in VASP on structures from one r²SCAN trajectory for each member, counted from the slab at rest and the projectile far away. All the methods share those structures, and what an impact leaves is partly chance, so their agreement doesn't make a jump between members a trend. No such energy has been checked against a measurement."], "members": [{"member": "bare Si(100), with buckled dimers (p(2×2))", "r²SCAN": 4.74, "r²SCAN+rVV10": 4.73, "PBEsol": 4.84, "RPBE": 5.05}, {"member": "bare Si₀.₅Ge₀.₅(100), with buckled dimers (p(2×2))", "r²SCAN": 4.7, "r²SCAN+rVV10": 4.69, "PBEsol": 4.72, "RPBE": 4.93}], "agreement": {"margin": 0.2, "all methods": {"on_each_member's_sign": {"agree": 2, "disagree": 0}, "on_each_pair's_order": {"agree": 0, "disagree": 0, "too_close_to_tell": 1}}, "r²SCAN+rVV10 against r²SCAN": {"on_each_member's_sign": {"agree": 2, "disagree": 0}, "on_each_pair's_order": {"agree": 0, "disagree": 0, "too_close_to_tell": 1}, "mean_difference": -0.01, "mean_absolute_difference_as_percent_of_the_mean_size": 0.2, "mean_absolute_difference_in_changes_between_members_as_percent_of_their_mean_size": null}, "PBEsol against r²SCAN": {"on_each_member's_sign": {"agree": 2, "disagree": 0}, "on_each_pair's_order": {"agree": 0, "disagree": 0, "too_close_to_tell": 1}, "mean_difference": 0.06, "mean_absolute_difference_as_percent_of_the_mean_size": 1.3, "mean_absolute_difference_in_changes_between_members_as_percent_of_their_mean_size": null}, "RPBE against r²SCAN": {"on_each_member's_sign": {"agree": 2, "disagree": 0}, "on_each_pair's_order": {"agree": 0, "disagree": 0, "too_close_to_tell": 1}, "mean_difference": 0.27, "mean_absolute_difference_as_percent_of_the_mean_size": 5.7, "mean_absolute_difference_in_changes_between_members_as_percent_of_their_mean_size": null}}}]}